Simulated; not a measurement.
{"formula": "CaB2S4", "space_group": "Cccm", "property": "infrared spectrum", "method": {"name": "r²SCAN, from the harmonic vibrations at Γ and the Born charges", "program": "dft", "known_error": "In our tests of r²SCAN on 200 measured infrared and Raman lines of 41 crystals, half of the frequencies were within 1.6% and nine in ten within 7%, soft ones worst, but no intensity was compared with a measurement."}, "notes": ["By symmetry, the optical modes are 5Ag + 6B1g + 5B2g + 5B3g, seen in Raman spectra alone; 3B1u + 6B2u + 6B3u, seen in infrared spectra alone; and 3Au, seen in neither.", "Only a few kinds of bond are examined in naming a mode's motion, so it may also stretch others.", "The lines are at their harmonic, transverse frequencies. Stability away from Γ wasn't calculated. Intensities are areas, averaged over directions and for a mole of the formula as it's written. A relative one has the largest as 100, and is null where symmetry forbids the line. Brackets give the direction of the field that is absorbed. Only the main shares of the kinetic energy are given.", "The remaining notes are on the crystal's structure and ground state.", "The gap in r²SCAN is typically 20 to 30% too narrow, by our tests."], "values": {"infrared_active_lines": 15, "strongest_line_cm-1": 608, "its_intensity_km_per_mol": 1828, "total_intensity_km_per_mol": 3400, "highest_polar_longitudinal_frequency_cm-1": 733, "lines": [{"frequency_cm-1": 88, "symmetry": "B3u (∥ a)", "relative_intensity": 0, "raman_active": false, "kinetic_energy": "S 85%"}, {"frequency_cm-1": 94, "symmetry": "B3g", "relative_intensity": null, "raman_active": true, "kinetic_energy": "Ca 83%, S 17%"}, {"frequency_cm-1": 96, "symmetry": "B2u (∥ b)", "relative_intensity": 0, "raman_active": false, "kinetic_energy": "S 84%, B 16%"}, {"frequency_cm-1": 113, "symmetry": "B2g", "relative_intensity": null, "raman_active": true, "kinetic_energy": "Ca 61%, S 39%"}, {"frequency_cm-1": 131, "symmetry": "B3u (∥ a)", "relative_intensity": 5, "raman_active": false, "kinetic_energy": "Ca 77%, S 19%"}, {"frequency_cm-1": 143, "symmetry": "Au", "relative_intensity": null, "raman_active": false, "kinetic_energy": "S 83%, B 17%"}, {"frequency_cm-1": 169, "symmetry": "B2u (∥ b)", "relative_intensity": 12, "raman_active": false, "kinetic_energy": "Ca 71%, S 25%"}, {"frequency_cm-1": 172, "symmetry": "B2g", "relative_intensity": null, "raman_active": true, "kinetic_energy": "S 78%, Ca 22%"}, {"frequency_cm-1": 176, "symmetry": "B3g", "relative_intensity": null, "raman_active": true, "kinetic_energy": "S 83%, Ca 16%"}, {"frequency_cm-1": 176, "symmetry": "B1u (∥ c)", "relative_intensity": 12, "raman_active": false, "kinetic_energy": "Ca 70%, S 26%"}, {"frequency_cm-1": 210, "symmetry": "B1g", "relative_intensity": null, "raman_active": true, "kinetic_energy": "Ca 95%"}, {"frequency_cm-1": 232, "symmetry": "B3g", "relative_intensity": null, "raman_active": true, "kinetic_energy": "S 98%"}, {"frequency_cm-1": 255, "symmetry": "B2g", "relative_intensity": null, "raman_active": true, "kinetic_energy": "S 86%"}, {"frequency_cm-1": 260, "symmetry": "Au", "relative_intensity": null, "raman_active": false, "kinetic_energy": "S 99%"}, {"frequency_cm-1": 267, "symmetry": "B3g", "relative_intensity": null, "raman_active": true, "kinetic_energy": "S 89%"}, {"frequency_cm-1": 272, "symmetry": "B3u (∥ a)", "relative_intensity": 0, "raman_active": false, "kinetic_energy": "S 97%"}, {"frequency_cm-1": 280, "symmetry": "B2u (∥ b)", "relative_intensity": 2, "raman_active": false, "kinetic_energy": "S 92%"}, {"frequency_cm-1": 283, "symmetry": "B1u (∥ c)", "relative_intensity": 2, "raman_active": false, "kinetic_energy": "S 90%"}, {"frequency_cm-1": 288, "symmetry": "B1g", "relative_intensity": null, "raman_active": true, "kinetic_energy": "S 82%"}, {"frequency_cm-1": 291, "symmetry": "Ag", "relative_intensity": null, "raman_active": true, "kinetic_energy": "S 86%"}, {"frequency_cm-1": 293, "symmetry": "B2g", "relative_intensity": null, "raman_active": true, "kinetic_energy": "S 84%"}, {"frequency_cm-1": 379, "symmetry": "B3u (∥ a)", "relative_intensity": 0, "raman_active": false, "kinetic_energy": "S 100%"}, {"frequency_cm-1": 381, "symmetry": "B1g", "relative_intensity": null, "raman_active": true, "kinetic_energy": "S 95%"}, {"frequency_cm-1": 387, "symmetry": "Ag", "relative_intensity": null, "raman_active": true, "kinetic_energy": "S 94%"}, {"frequency_cm-1": 389, "symmetry": "B2u (∥ b)", "relative_intensity": 0, "raman_active": false, "kinetic_energy": "S 99%"}, {"frequency_cm-1": 429, "symmetry": "B1g", "relative_intensity": null, "raman_active": true, "kinetic_energy": "S 99%"}, {"frequency_cm-1": 431, "symmetry": "Ag", "relative_intensity": null, "raman_active": true, "kinetic_energy": "S 100%"}, {"frequency_cm-1": 574, "symmetry": "B3g", "relative_intensity": null, "raman_active": true, "kinetic_energy": "B 88%", "motion": "stretches B–S"}, {"frequency_cm-1": 575, "symmetry": "B1g", "relative_intensity": null, "raman_active": true, "kinetic_energy": "B 85%, S 15%", "motion": "stretches B–S"}, {"frequency_cm-1": 576, "symmetry": "B2g", "relative_intensity": null, "raman_active": true, "kinetic_energy": "B 86%", "motion": "stretches B–S"}, {"frequency_cm-1": 577, "symmetry": "Ag", "relative_intensity": null, "raman_active": true, "kinetic_energy": "B 86%", "motion": "stretches B–S"}, {"frequency_cm-1": 608, "symmetry": "B3u (∥ a)", "relative_intensity": 100, "raman_active": false, "kinetic_energy": "B 85%, S 15%", "motion": "stretches B–S"}, {"frequency_cm-1": 609, "symmetry": "B2u (∥ b)", "relative_intensity": 2, "raman_active": false, "kinetic_energy": "B 84%, S 16%", "motion": "stretches B–S"}, {"frequency_cm-1": 677, "symmetry": "B1u (∥ c)", "relative_intensity": 20, "raman_active": false, "kinetic_energy": "B 83%, S 17%", "motion": "stretches B–S"}, {"frequency_cm-1": 681, "symmetry": "B2u (∥ b)", "relative_intensity": 19, "raman_active": false, "kinetic_energy": "B 84%, S 16%", "motion": "stretches B–S"}, {"frequency_cm-1": 684, "symmetry": "B3u (∥ a)", "relative_intensity": 11, "raman_active": false, "kinetic_energy": "B 84%, S 16%", "motion": "stretches B–S"}, {"frequency_cm-1": 703, "symmetry": "Au", "relative_intensity": null, "raman_active": false, "kinetic_energy": "B 82%, S 18%", "motion": "stretches B–S"}, {"frequency_cm-1": 789, "symmetry": "Ag", "relative_intensity": null, "raman_active": true, "kinetic_energy": "B 94%", "motion": "stretches B–S"}, {"frequency_cm-1": 800, "symmetry": "B1g", "relative_intensity": null, "raman_active": true, "kinetic_energy": "B 95%", "motion": "stretches B–S"}]}, "structure": {"cell": {"a": 5.179, "b": 9.852, "c": 9.879}, "sites": [["Ca", "4a", 0, 0, 0.25], ["B", "8l", 0.0004, 0.2549, 0], ["S", "8k", 0.25, 0.25, 0.1454], ["S", "8l", 0.2427, 0.8955, 0]], "relaxed_in": "r²SCAN", "starting_structure": "a guess, made by putting other elements into another crystal's structure, and relaxing or resizing it with learned potentials"}, "ground_state": {"method": "r²SCAN", "program": "dft", "energy_above_hull_meV_per_atom": 0, "magnetic_order": "none"}, "notes_on_the_results": {"notes": ["The Born charges, as means over directions and each element's atoms, are 2.52 for Ca, 1.73 for B and −1.50 for S. A line's dipole needn't follow from the mean Born charges, since their principal values run from 1.88 to 2.85 for Ca, from 1.11 to 2.97 for B and from −2.03 to −0.98 for S."]}, "run_times": {"this_property": ["r²SCAN DFPT Γ-point phonons, permittivity and Born charges with their ground state (14 atoms, 81 k-points, further k-points of its own for the field's response): 24 s on 16 vCPUs (AMD EPYC)."]}}